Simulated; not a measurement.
{"what": "One Ar atom of 50 eV hits Si(100)-(2×1), with one F on each dimer atom, at 30° from the normal, as an ion from a plasma would", "aimed_at": "point 1 of an evenly scattered sequence, travelling at 198° from the x axis", "series": "Other records change one of the energy, the projectile, the angle, the aim and the surface.", "method": "Born–Oppenheimer dynamics on r²SCAN forces from plane-wave PAW DFT in VASP, at a cutoff of 400 eV, with the PAW files Si_GW, H_GW, F_GW_new and Ar_GW, the Γ point, Gaussian smearing of 0.08 eV and no dipole correction. Our script moved the atoms by velocity Verlet, with a varying time step. The slab was relaxed in r²SCAN, to forces of 0.02 eV/Å, and starts at rest, with no thermal or zero-point motion. The Ar arrives as a neutral atom with 50 eV far from the surface, and stands for an ion that has been neutralised on its way in. The atoms at the slab's back are on weak springs, with friction and a mass of at least 16 daltons, so that they take up the shock as a deep solid would. Atoms over 6.1 Å to the side of the first contact have a weaker friction, which takes up what would have spread sideways, unless the projectile has touched them or they're off their sites. Spin-polarised states are tried as atoms come loose. They're also tried every 70 steps while a bond is broken. From 410 fs on, up to 32 more trials come every four steps while a recoil of B, C, N, O, S, Se, Mo or W that has been torn from its bonds has no moment, or has come back with a high spin (when a lower one is tried), and up to 20 of them every ten steps while a bond is broken and there's no spin. A torn recoil counts as loose. If a trial's state is lower, and the atom or group that gains the moment is loose, that gets the difference back as motion, having been pulled back by too high a state. Otherwise the difference is lost. Whatever comes clear of the slab is taken out of the cell, and its energy is corrected for the rest of its way by calculating it and the slab apart. The run ends 60 fs after the last atom had 1 eV or was on its way out, or at a limit of time or steps. It goes on for up to 510 fs after the hardest collision while a halogen, or a projectile heavier than He, is driven in and most of the energy is potential, since it may then rebound. If a bond has changed, an atom other than H is over 2 Å from its place, or the slab has gained or lost an atom, it's then relaxed with its back held, which is a sudden quench. Any fall to another spin state that VASP made by itself, between trials, counts in the total's error.", "surface": "The slab was cut from the bulk crystal, with 7 atomic layers and an H-capped back. The lowest 2 layers and their H are held. For this impact it was repeated sideways, to 2 times the area and thickened by 2.7 Å of its crystal. The cell is Si₁₄₄F₁₆H₃₂, over 236 Å², and 13.2 Å thick. Here only 64 atoms count as its back, and the rest are free.", "known_errors": "This is one trajectory, and no yield or mean. The first collision changes smoothly with the aim and the energy, but what leaves and what damage stays can change wholly with a shift of a few tenths of an Å, as a real surface's vibrations would bring. The surface is undamaged, where one under a plasma is soon disordered. The electrons stay in their ground state, so an ion's neutralisation energy and any heating of the electrons are left out. Along the part of its path that lies no more than 1 Å outside the slab, Lindhard and Scharff's formula puts the projectile's loss to them at 3.5 eV (7% of its energy), which is only a rough guide for so slow an atom. The usual cells' sizes and frictions were tested with the learned potential NEP89 and a ZBL repulsion, on 780 impacts of Ar at 25 to 75 eV on 13 surfaces, against cells of about 800 to 1,500 atoms, which for the amorphous ones were wider but no deeper. The projectile's fate was the same in 97%, and the energy that it kept differed by a mean 0.4% of the impact's. Where either cell lost an atom off its top, both lost as many in about 70%. The counts of broken bonds differed by 28% of their mean. This sort of impact hasn't been checked against measurements.", "depths": "Depths count down from the host's top, which is the highest atom of its own elements in the slab at rest, outside any loose molecule, and are negative above that. Bonds are judged by distance.", "first_atoms_near_the_line_of_flight_in_r²SCAN": [{"atom": "F", "depth_Å": -1.52, "off_the_line_by_Å": 1.72, "bonded_to": "1 Si", "its_shortest_bond_Å": 1.61, "Bader_charge_e": -0.84}, {"atom": "Si", "depth_Å": 1.19, "off_the_line_by_Å": 0.85, "bonded_to": "4 Si", "its_shortest_bond_Å": 2.35}, {"atom": "Si", "depth_Å": 2.46, "off_the_line_by_Å": 1.44, "bonded_to": "4 Si", "its_shortest_bond_Å": 2.37}, {"atom": "Si", "depth_Å": 3.85, "off_the_line_by_Å": 1.95, "bonded_to": "4 Si", "its_shortest_bond_Å": 2.37}], "outcome_in_r²SCAN": "The Ar is reflected, and keeps 1.25 eV (2.5% of its energy). Nothing else leaves within 632 fs. Once relaxed, atoms of the slab that have moved by over 1 Å: 5 Si and 1 F (the deepest began 5.3 Å beneath the host's top), of which 3 took a like atom's place. The furthest move is 3.93 Å. Bonds between its remaining atoms that are broken: 12 Si–Si. New ones: 10 Si–Si (2.23 to 2.49 Å).", "the_trajectory_in_r²SCAN": {"fs": 632, "steps": 268, "the_projectile's_greatest_depth_Å": 1.94, "its_closest_approaches_Å": {"F": 1.87, "Si": 1.53}, "falls_to_a_lower_electronic_state": ["0.17 eV at 73 fs", "0.15 eV at 443 fs"], "what_came_clear": [{"what": "Ar", "through": "the top", "clear_after_fs": 554, "kinetic_energy_far_away_eV": 1.25, "degrees_from_the_normal": 25, "turned_by_degrees": 127, "cost_of_the_rest_of_its_way_when_taken_out_eV": 0.01}], "greatest_kinetic_energy_of_one_of_the_slab's_atoms_eV": {"Si": {"in_the_trajectory": 15.88, "from_a_head-on_collision_of_two_free_atoms": 48.48}, "F": {"in_the_trajectory": 2.2, "from_a_head-on_collision_of_two_free_atoms": 43.68}}, "where_the_energy_is_at_the_end_eV": {"the_motion_of_all_that_left": 1.25, "the_motion_of_all_that_stayed": 10.77, "potential_energy": 15.8, "taken_up_by_friction": 21.86, "lost_in_changes_of_electronic_state": 0.3, "lost_by_the_total's_error": 0.02}, "some_steps": {"columns": ["fs", "the projectile's depth, Å", "its kinetic energy, eV", "its nearest atom, Å", "the slab's kinetic energy, eV", "the potential energy, eV"], "rows": [[0.8, -4.03, 50.02, "F 3.25", 0.0, -0.02], [5.0, -3.46, 49.97, "F 2.86", 0.0, 0.04], [9.2, -2.9, 49.63, "F 2.50", 0.0, 0.37], [13.4, -2.34, 48.43, "F 2.09", 0.05, 1.53], [17.7, -1.78, 46.35, "F 1.87", 0.49, 3.17], [22.1, -1.22, 45.83, "F 1.98", 1.65, 2.53], [26.4, -0.65, 45.64, "F 2.36", 2.42, 1.95], [30.9, -0.09, 43.08, "Si 2.08", 2.59, 4.34], [44.4, 1.27, 18.05, "Si 1.53", 12.62, 19.38], [63.8, 1.83, 10.47, "Si 2.29", 24.89, 14.62], [196.2, 0.92, 1.76, "Si 2.98", 10.86, 30.95], [371.4, -0.88, 1.16, "F 2.67", 11.8, 22.98], [545.4, -4.17, 1.27, "F 3.46", 9.54, 19.48], [587.4, null, null, null, 9.98, 17.71], [629.4, null, null, null, 10.52, 16.13]]}}, "the_hardest_collision": {"about": "The step with the greatest force on the projectile, before anything had left. Its potential energy counts from the slab at rest and the projectile far away, and is a single point in each method on r²SCAN's structures. ", "fs": 44.4, "depth_Å": 1.27, "nearest_atom": "Si", "distance_Å": 1.53, "r²SCAN_force_eV_per_Å": 35.6, "the_projectile's_kinetic_energy_eV": 18.05, "potential_energy_eV": {"r²SCAN": 19.38, "r²SCAN+rVV10": 19.18, "PBEsol": 18.17, "RPBE": 19.81}, "the_methods'_spread": "1.64 eV, which is 3% of the impact's energy"}, "afterwards": {"about": "The slab was relaxed in r²SCAN to forces of 0.06 eV/Å, which can leave a few tenths of an eV of strain. The lasting energy is that of this slab, and of each atom or group that was taken out, relaxed and at rest, over the untouched slab's and the free projectile's. The other methods' are single points on r²SCAN's structures. One k-point couples the damage to its periodic images, so each method's value includes +0.44 eV, by which a shifted 2×2 mesh changes r²SCAN's on the same structures. Each atom's places are those of its periodic image that began nearest the first contact, which needn't be the one that was pushed.", "lasting_energy_eV (negative is downhill)": {"r²SCAN": 6.04, "r²SCAN+rVV10": 6.02, "PBEsol": 5.6, "RPBE": 5.46}, "methods_on_its_sign": "they agree", "starting_places_with_no_like_atom_within_1_Å": "2 Si and 1 F", "the_furthest_moves_of_over_1_Å": ["Si from 0.83 -1.70 -5.28 to -1.87 -1.74 -2.42", "Si from -4.59 -4.44 -2.46 to -5.03 -6.60 0.22", "Si from -1.87 -1.72 -2.46 to -3.20 -3.05 -3.89", "Si from -3.23 -3.08 -3.85 to -4.55 -4.41 -2.52", "F from 6.40 3.59 1.51 to 6.44 1.62 2.10", "Si from 6.78 3.21 0.00 to 7.01 2.49 0.88"]}, "starting_structure": {"about": "36 atoms at and beneath the first contact, relaxed in r²SCAN. All places are in Cartesian Å, with x and y from the aim, and z from the host's top. The line of flight crosses x = y = 0 at z = 3.50.", "cell": [[10.872, 10.872, 0.0], [-10.872, 10.872, 0.0], [0.0, 0.0, 27.2]], "r²SCAN_gap_on_these_k-points_eV": 1.16, "atoms": ["F -2.00 1.12 1.52", "F 0.72 3.84 1.52", "F -4.72 -1.60 1.52", "F 3.43 -4.32 1.52", "F 0.96 -1.85 1.51", "F 3.68 0.87 1.51", "F -1.75 -4.56 1.51", "F -4.47 3.59 1.51", "Si -2.38 1.50 0.00", "Si 1.35 -2.23 0.00", "Si 0.34 4.22 0.00", "Si -5.09 -1.22 0.00", "Si 4.07 0.49 0.00", "Si -1.37 -4.94 0.00", "Si -4.09 3.21 0.00", "Si 3.06 -3.94 0.00", "Si -0.57 2.41 -1.19", "Si -3.29 -0.31 -1.19", "Si 2.26 -0.42 -1.20", "Si -0.45 -3.14 -1.20", "Si -3.17 5.02 -1.20", "Si -5.89 2.30 -1.20", "Si 2.15 5.13 -1.20", "Si 0.85 1.00 -2.46", "Si -1.87 -1.72 -2.46", "Si -1.87 3.71 -2.67", "Si -4.59 0.99 -2.67", "Si 3.57 -1.73 -2.67", "Si 0.85 -4.44 -2.67", "Si -0.51 -0.37 -3.85", "Si 2.21 2.35 -3.85", "Si -3.23 -3.08 -3.85", "Si -3.23 2.35 -4.00", "Si 2.21 -3.08 -4.00", "Si -1.84 0.97 -5.28", "Si 0.83 -1.70 -5.28"]}, "run_times": ["r²SCAN relaxation in VASP (192 atoms): 1,748 s on 32 vCPUs (AMD EPYC).", "single points of a free atom or molecule in VASP, in several spin states (r²SCAN) (1 atoms): 32 s on 16 vCPUs (AMD EPYC).", "a leg of a r²SCAN trajectory in VASP, 11 runs (193 atoms): 7,013 to 8,223 s each on 32 vCPUs (AMD EPYC, Intel Xeon).", "single points in VASP (r²SCAN, r²SCAN+rVV10, PBEsol, RPBE), 3 runs (192 to 193 atoms): 567 to 1,116 s each on 32 vCPUs (AMD EPYC, Intel Xeon).", "single points of a free atom or molecule in VASP, in several spin states (r²SCAN, r²SCAN+rVV10, PBEsol, RPBE) (1 atoms): 54 s on 16 vCPUs (AMD EPYC).", "r²SCAN relaxation in VASP, after an impact (192 atoms): 9,387 s on 32 vCPUs (AMD EPYC).", "single point in VASP (r²SCAN), 2 runs (192 atoms): 1,005 to 2,188 s each on 32 vCPUs (AMD EPYC).", "r²SCAN single point in VASP, with Bader's charges by critic2 (192 atoms): 302 s on 32 vCPUs (Intel Xeon)."]}